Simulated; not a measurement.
{"series": "The cleavage of diamond-cubic Ge on (1 1 1), with H between sites", "what_changes": "the coverage", "about": "These values are gathered from the members' own records, and the series may have further members that aren't given here. A pair of members is compared in the methods that have both. The methods disagree on it if two put it in opposite orders, each by more than any stated margin, and it's otherwise too close to tell if one is within that margin. Signs are counted likewise. A percentage is null where the mean size is within the margin. Agreement between methods doesn't show that they're right.", "quantities": [{"quantity": "the change in the relaxed work of separation, in eV for each guest", "methods_and_checks": ["The work of separation is the energy to part the crystal at a cut, per unit area, and so is the sum of the two new faces' energies. The rigid one moves the two sides apart with no atom relaxed, and the traction is its slope with the opening. The relaxed work's change for each guest is the guest's energy on the new face less that in the crystal, which is the segregation energy in Rice and Wang's theory of embrittlement. A negative one weakens the crystal. The number of guests is fixed, as in a fast fracture, and every cell is neutral. r²SCAN relaxed a member in VASP 6.6.1 (a patched build), and any other functional is a single point on its structures, strained to its own lattice but for HSE06 and r²SCAN+rVV10. Values of this sort haven't been checked against measurements."], "members": [{"member": "3.58 per nm²", "note": "From either of two starts, a single point for PBEsol's value kept under half the moments of the state that it repeats, so it may be another magnetic state's. From either of two starts, a single point for r²SCAN+rVV10's value kept under half the moments of the state that it repeats, so it may be another magnetic state's. ", "r2SCAN": -2.26, "PBEsol": -1.82, "r2SCAN+rVV10": -2.3, "HSE06": -2.47}, {"member": "7.16 per nm²", "note": "Up to an opening of 0.9 Å the work of r²SCAN's tractions is 0.41 J/m², but its energy rose by 0.39. The two should agree, unless the state changes between the points. The parted crystal is nearly as low as the guests' form in the crystal, or lower. So that form is probably only metastable, and a crack with the guests on its faces, which wasn't searched, may lie lower.", "r2SCAN": -1.97, "PBEsol": -1.78, "r2SCAN+rVV10": -2.03, "HSE06": -2.13}, {"member": "14.31 per nm²", "note": "The guests by themselves part the crystal by 2.7 Å, so the work is only what is left of it. A work under about 0.02 J/m², or a traction under about 0.5 GPa, is within its error of zero.", "r2SCAN": -1.06, "PBEsol": -1.04, "r2SCAN+rVV10": -1.13, "HSE06": -1.09}], "agreement": {"margin": 0.03, "all methods": {"on_each_member's_sign": {"agree": 3, "disagree": 0}, "on_each_pair's_order": {"agree": 3, "disagree": 0}}, "PBEsol against r2SCAN": {"on_each_member's_sign": {"agree": 3, "disagree": 0}, "on_each_pair's_order": {"agree": 3, "disagree": 0}, "mean_difference": 0.217, "mean_absolute_difference_as_percent_of_the_mean_size": 12.3, "mean_absolute_difference_in_changes_between_members_as_percent_of_their_mean_size": 35.0}, "r2SCAN+rVV10 against r2SCAN": {"on_each_member's_sign": {"agree": 3, "disagree": 0}, "on_each_pair's_order": {"agree": 3, "disagree": 0}, "mean_difference": -0.0567, "mean_absolute_difference_as_percent_of_the_mean_size": 3.2, "mean_absolute_difference_in_changes_between_members_as_percent_of_their_mean_size": 2.5}, "HSE06 against r2SCAN": {"on_each_member's_sign": {"agree": 3, "disagree": 0}, "on_each_pair's_order": {"agree": 3, "disagree": 0}, "mean_difference": -0.133, "mean_absolute_difference_as_percent_of_the_mean_size": 7.6, "mean_absolute_difference_in_changes_between_members_as_percent_of_their_mean_size": 15.0}}}, {"quantity": "the change in the peak of the rigid traction, in per cent", "methods_and_checks": ["The work of separation is the energy to part the crystal at a cut, per unit area, and so is the sum of the two new faces' energies. The rigid one moves the two sides apart with no atom relaxed, and the traction is its slope with the opening. The relaxed work's change for each guest is the guest's energy on the new face less that in the crystal, which is the segregation energy in Rice and Wang's theory of embrittlement. A negative one weakens the crystal. The number of guests is fixed, as in a fast fracture, and every cell is neutral. r²SCAN relaxed a member in VASP 6.6.1 (a patched build), and any other functional is a single point on its structures, strained to its own lattice but for HSE06 and r²SCAN+rVV10. Values of this sort haven't been checked against measurements."], "members": [{"member": "3.58 per nm²", "note": "From either of two starts, a single point for PBEsol's value kept under half the moments of the state that it repeats, so it may be another magnetic state's. From either of two starts, a single point for r²SCAN+rVV10's value kept under half the moments of the state that it repeats, so it may be another magnetic state's. ", "r2SCAN": -45.1, "PBEsol": -43.0, "r2SCAN+rVV10": -45.4}, {"member": "7.16 per nm²", "note": "Up to an opening of 0.9 Å the work of r²SCAN's tractions is 0.41 J/m², but its energy rose by 0.39. The two should agree, unless the state changes between the points. The parted crystal is nearly as low as the guests' form in the crystal, or lower. So that form is probably only metastable, and a crack with the guests on its faces, which wasn't searched, may lie lower.", "r2SCAN": -64.7, "PBEsol": -57.2, "r2SCAN+rVV10": -61.2}, {"member": "14.31 per nm²", "note": "The guests by themselves part the crystal by 2.7 Å, so the work is only what is left of it. A work under about 0.02 J/m², or a traction under about 0.5 GPa, is within its error of zero.", "r2SCAN": -98.5, "PBEsol": -100.2, "r2SCAN+rVV10": -97.3}], "agreement": {"margin": 1.0, "all methods": {"on_each_member's_sign": {"agree": 3, "disagree": 0}, "on_each_pair's_order": {"agree": 3, "disagree": 0}}, "PBEsol against r2SCAN": {"on_each_member's_sign": {"agree": 3, "disagree": 0}, "on_each_pair's_order": {"agree": 3, "disagree": 0}, "mean_difference": 2.63, "mean_absolute_difference_as_percent_of_the_mean_size": 5.4, "mean_absolute_difference_in_changes_between_members_as_percent_of_their_mean_size": 17.2}, "r2SCAN+rVV10 against r2SCAN": {"on_each_member's_sign": {"agree": 3, "disagree": 0}, "on_each_pair's_order": {"agree": 3, "disagree": 0}, "mean_difference": 1.47, "mean_absolute_difference_as_percent_of_the_mean_size": 2.4, "mean_absolute_difference_in_changes_between_members_as_percent_of_their_mean_size": 7.1}}}]}